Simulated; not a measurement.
{"formula": "Ba2Ni5Ga4", "space_group": "Fmmm", "property": "plasma frequency and Fermi velocity", "method": {"name": "r²SCAN", "program": "The DFT code and BoltzTraP2 26.3.1", "known_error": "In our tests on 28 metals, its plasma frequencies missed the measured ones by 13% in the median and were mostly too high, most of all in the magnets Fe and FeSn, at 1.7 and 2.6 times the measured."}, "notes": ["BoltzTraP2 interpolated the bands from 1323 irreducible k-points. The sums over the Fermi surface are at 300 K, without spin–orbit coupling. The plasma frequency is Drude's, unscreened. All electrons are taken to have one mean free path λ, which isn't calculated. Correlations that make electrons heavier are left out.", "These are the figures of the magnetic order that is given, and can change much with that order."], "caution": "The crystal's structure or ground state is in some doubt; see the notes after the results.", "values": {"plasma_frequency_eV": 2.75, "rms_fermi_velocity_1e5_m_per_s": 3.03, "resistivity_times_mean_free_path_1e-16_ohm_m2": 22.0, "lowest_plasma_frequency_eV": 2.15, "highest_plasma_frequency_eV": 3.51, "resistivity_times_mean_free_path_along_best_axis_1e-16_ohm_m2": 14.5, "resistivity_times_mean_free_path_along_worst_axis_1e-16_ohm_m2": 31.4, "spin_polarisation_of_current_percent": 11}, "structure": {"cell": {"a": 5.558, "b": 10.243, "c": 14.145}, "sites": [["Ba", "8i", 0, 0, 0.3623], ["Ni", "4a", 0, 0, 0], ["Ni", "8e", 0.25, 0.25, 0], ["Ni", "8f", 0.25, 0.25, 0.25], ["Ga", "16m", 0, 0.1681, 0.1249]], "relaxed_in": "r²SCAN", "starting_structure": "a guess, made by putting other elements into a known structure and scaling its cell"}, "ground_state": {"method": "r²SCAN", "program": "dft", "energy_above_hull_meV_per_atom": 75, "magnetic_order": "ferromagnetic", "kind_of_order_is_decided_in_this_method": false}, "notes_on_the_results": {"notes": ["The plasma frequency is 3.51 eV along c, 2.41 along b and 2.15 along a, with a root mean square of 2.75.", "The resistivity times λ is 14.5 × 10⁻¹⁶ Ω m² along c, 28.4 along b and 31.4 along a, with a harmonic mean of 22.0.", "The mean plasma frequency is 2.05 eV for the majority spin and 1.83 eV for the minority spin, which add in squares. In these sums the two spins have 0.26 and 0.32 states per eV and atom, with root-mean-square velocities of 3.36 and 2.73 × 10⁵ m/s. With one relaxation time, the current's spin polarisation is 11%, in favour of the majority spin.", "The remaining notes are on the crystal's structure and ground state.", "The magnetic order is undecided, since the lowest states are too close to rank with confidence. DFT often gives a metal weak moments that the real one lacks, so this one's may not be real."]}, "run_times": {"this_property": ["r²SCAN single point with band energies, 9 runs (11 atoms, 480 k-points, spin-polarised): from 25 s (bands at 90 k-points) to 88 s (bands at 320 k-points) on 16 vCPUs, summing to 6.9 min.", "BoltzTraP2, band interpolation and Boltzmann transport, 4 runs (11 atoms, 15 bands): from 5 s (90 irreducible k-points) to 13 s (1,323 irreducible k-points) on 4 vCPUs (Intel Xeon), summing to 29 s.", "Together these used 1.9 vCPU-hours."]}}